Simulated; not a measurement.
{"material": "Cmcm TiSi₂(010) on P-4m2 InGaAs₂(100) [zincblende (110)]", "family": "metals on semiconductors and insulators", "design": {"substrate": "InGaAs2", "film": "TiSi2 Cmcm", "fit": 1}, "method": "One abrupt interface between two stoichiometric slabs in vacuum, at 0 K, with the film strained to the substrate. Indices are on the axes of each space group's standard setting. Each crystal was relaxed beforehand in r²SCAN+rVV10 in VASP. The learned potential PET-MAD ranked its faces and endings, and with D3 chose the arrangement, and but for magnetic metals and some other magnets set the film's thinning and inner displacements and each slab's far face, which DFT holds as they are. r²SCAN+rVV10 in our DFT code (PAW, 480 eV, dipole correction) relaxed up to 6 Å on each side of the interface, and the same atoms of each slab alone, for up to three pairs of endings. The values are those of the pair with the highest work of separation less the cost of its two cuts, which is the potential's less what the bare slabs gain in DFT. Band edges are those of the unstrained bulk crystals in HSE06, plus any spin–orbit shift from r²SCAN in VASP, lined up by the atoms' potentials in each slab's middle, and followed to the interface along any field there.", "check_against_measurements": {"summary": "The barriers were compared with published measurements on 249 pairs, whatever face was measured and with a pair's two barriers related by its measured gap, and were 0.45 eV off for electrons and 0.53 for holes (root mean square), with the largest misses on wide gaps. Their differences between two substrates under one metal beat predicting none, though for electrons only narrowly without the gaps of over 5 eV, but those between two metals on one substrate didn't: they were 0.44 eV off against 0.38, though 70% of those measured at 0.2 eV or more had the right sign. The works were compared with those of 62 pairs, mostly from liquid drops on ceramics or glass and then raised by 28% (the median by which the solid metals' calculated surface energies exceed their liquids' measured surface tensions), and were 0.76 J/m² too high on average, most of all on nitrides, SiC and diamond, and their differences were worse than predicting none (1.04 against 0.54 J/m²). The dipole is unchecked. Where two metals' barriers were calculated to differ by 0.65 eV or more, the measured difference was typically a third of that, so a ranking of metals is the calculation's, and may not hold in real contacts. The 25 electron barriers that were calculated at 0.6 eV or less, with 1.5 eV or more for holes, were 0.5 eV too low on average. About a fifth of the library was added after this comparison: most of its magnets, ordered alloys and semimetals, every crystal of over 24 atoms, and those with Pr, Nd or a noble gas. Eleven electron barriers with those metals, seven of them Cr's, were then 0.77 eV off, or 0.43 without Cr on BN, which was 2.2 eV too low. Three more were stopped unfinished.", "properties": {"electron barrier": {"bar": "missed, with an error in a change of substrate of 0.63 eV, against a bar of 0.40 and 1.31 for predicting no change", "least_change_taken_as_resolved": "0.65 eV"}, "hole barrier": {"bar": "missed, with an error in a change of substrate of 0.80 eV, against a bar of 0.40 and 1.71 for predicting no change", "least_change_taken_as_resolved": "0.8 eV"}}, "failed": {"a barrier's change between two metals on one substrate": "an error of 0.44 eV, against a bar of 0.40 and 0.38 for predicting no change", "work of separation": "an error in a change of 1.04 J/m², against a bar of 0.45 and 0.54 for predicting no change"}}, "known_limit": "Against measurements of liquid metals on crystals with a gap, this method's works of separation did worse than predicting no change. They are those of ideal, clean faces, and can be many times the measured ones, above all on diamond, SiC and nitrides.", "warnings": ["Under this face, InGaAs₂'s ordered cell has planes with unlike shares of In and Ga, where a random alloy's are alike. So its bare levels and the values belong to this ordering and ending, and needn't be the alloy's.", "InGaAs₂ is a small ordered cell, which stands for a crystal whose mixed atoms are usually disordered. Its gap and band edges may differ from a random one's by a few tenths of an eV.", "Nothing tests how far the two crystals would react in time, or whether this interface could be grown. Other faces, endings or oxygen contents can give very different values."], "caution": "Some of these results are doubtful; see the notes after them.", "substrate": {"formula": "InGaAs2", "space_group": "P-4m2", "lattice_lengths_A": [4.129, 4.129, 5.929], "face": "(100)", "cells_in_the_ending": 1, "outer_planes_before_relaxing": "GaAs, InAs at 2.1 Å", "on_the_relaxed_bare_face": "each element's outermost atom lies at a depth of 0.0 Å for As, 0.8 Å for Ga and 2.2 Å for In", "hse06_gap_eV": 0.56, "r2scan_rvv10_gap_without_spin_orbit_coupling_eV": 0.33, "spin_orbit_coupling_included": true, "bare_ionisation_energy_eV": 5.18, "bare_electron_affinity_eV": 4.62}, "film": {"formula": "TiSi2", "space_group": "Cmcm", "lattice_lengths_A": [3.522, 13.501, 3.563], "face": "(010)", "cells_in_the_ending": 1, "outer_planes_before_relaxing": "Ti, Si at 0.6 Å, Si at 2.2 Å, Ti at 2.8 Å", "on_the_relaxed_bare_face": "each element's outermost atom lies at a depth of 0.0 Å for Ti and 0.1 Å for Si", "note": "The lattice lengths are the unstrained crystal's, and the bare levels the strained film's.", "bare_work_function_eV": 3.66}, "fit": "6 cells of TiSi₂(010) on 3 of InGaAs₂(100), with [001] along [011], in 73.4 Å² and 144 atoms; the film is strained by +1.5% and −3.9% in the plane and +1.2% along its normal", "values": {"electron_barrier_eV": 0.05, "hole_barrier_eV": 0.51, "work_of_separation_J_per_m2": 1.81, "shortest_distance_across_A": 2.41, "interface_dipole_eV": -1.02}, "standard_errors": {"work_of_separation_J_per_m2": 0.04, "electron_barrier_eV": 0.2, "hole_barrier_eV": 0.2, "interface_dipole_eV": 0.23, "shortest_distance_across_A": 0.04}, "definitions": {"electron_barrier_eV": "The substrate's conduction edge less the Fermi level.", "hole_barrier_eV": "The Fermi level less the substrate's valence edge.", "work_of_separation_J_per_m2": "The energy to part the interface into two relaxed slabs, with the film still strained.", "shortest_distance_across_A": "The shortest distance between an atom of the substrate and one of the film.", "interface_dipole_eV": "How far joining raises the film's levels against the substrate's, from where a common vacuum level puts them.", "standard_errors": "Rough allowances for tied endings, a field in a slab, charge in r²SCAN's bands or a semimetal's gap on the k-mesh. They aren't statistical, and leave out the method's own error."}, "search": ["the learned potential PET-MAD, with D3's dispersion, relaxed 48 placings of 6 pairs of endings, and has a work of separation of 1.77 J/m² for this one", "InGaAs₂ ends, before relaxing and in one cell of its face, in GaAs, InAs at 2.1 Å", "TiSi₂ ends, before relaxing and in one cell of its face, in Ti, Si at 0.6 Å, Si at 2.2 Å, Ti at 2.8 Å", "InGaAs₂'s indices are on its ordered cell's axes, and its (100) is the (110) face of its parent zincblende"], "other_endings": ["in the same DFT with InGaAs₂ ending in InAs, GaAs at 2.1 Å, which ranks 0.09 J/m² behind: electron barrier 0.07 eV, hole barrier 0.49 eV, dipole −0.80 eV and work of separation 1.73 J/m², with a bare ionisation energy of 4.94 eV for InGaAs₂ and Ti–As nearest across (its joined cell's furthest atom, of As, moved 1.21 Å; less sure, for charge in r²SCAN's own bands and a rearranged joined cell)", "in the same DFT with TiSi₂ ending in Si, Ti at 0.6 Å, Si₂ at 2.6 Å, which ranks 0.41 J/m² behind: electron barrier −0.05 eV, hole barrier 0.61 eV, dipole −0.33 eV and work of separation 1.16 J/m², with a bare work function of 4.24 eV for TiSi₂ and Si–Ga nearest across (its joined cell's furthest atom, of Ga, moved 0.77 Å; less sure, for charge in r²SCAN's own bands and a negative barrier)", "another pair of endings ties with the first, in this ranking or in the potential's alone, so its values could have come first"], "bonding": "shortest distance across 2.41 Å (Si–As, the film's atom first); contacts within 1.17 times their covalent radii and 0.7 Å of both atoms' shortest: Si–As 1.4 per nm² at 2.41 Å, Ti–As 10.9 per nm² at 2.59–2.95 Å, Ti–Ga 8.2 per nm² at 2.68–3.09 Å, Si–Ga 2.7 per nm² at 2.68–2.69 Å", "structure": {"cell_A": [[4.129, 5.929, 0.0], [-8.257, 5.929, 0.0], [0.0, 0.0, 50.4]], "symbols": "In As Ga As In As Ga As In As Ga As In As Ga As In As Ga As In As Ga As In As Ga As In As Ga As In As Ga As In As Ga As In As Ga As In As Ga As In As Ga As In As Ga As In As Ga As In As Ga As In As Ga As In As Ga As Si Si Ti Si Si Ti Si Si Ti Si Si Ti Si Si Ti Si Si Ti Si Si Ti Si Si Ti Si Si Ti Si Si Ti Si Si Ti Si Si Ti Si Si Ti Si Si Ti Si Si Ti Si Si Ti Si Si Ti Si Si Ti Si Si Ti Si Si Ti Si Si Ti Si Si Ti Si Si Ti Si Si Ti", "substrate_atoms": 72, "positions_from_the_learned_potential_A": [[-4.13, 5.51, 7.51], [-2.07, 10.03, 6.88], [-2.06, 8.91, 9.08], [-4.13, 7.53, 9.12], [-4.13, 5.92, 11.22], [-2.06, 10.24, 11.19], [-2.06, 8.89, 13.26], [-4.13, 7.53, 13.26], [-4.13, 5.93, 15.33], [-2.06, 10.26, 15.33], [-2.06, 8.89, 17.39], [-4.13, 7.53, 17.39], [-4.13, 5.93, 19.46], [-2.06, 10.26, 19.46], [-2.06, 8.89, 21.52], [-4.13, 7.53, 21.52], [-4.13, 5.93, 23.59], [-2.06, 10.26, 23.59], [-2.06, 8.9, 25.64], [-4.12, 7.52, 25.69], [-4.09, 5.94, 27.77], [-2.08, 10.3, 27.73], [-1.91, 8.98, 29.75], [-3.98, 7.04, 30.25], [-4.13, 11.44, 7.51], [2.06, 4.1, 6.88], [2.07, 2.98, 9.08], [0.0, 1.6, 9.12], [-4.13, 11.85, 11.22], [2.06, 4.31, 11.19], [2.06, 2.96, 13.26], [0.0, 1.6, 13.26], [0.0, 0.0, 15.33], [2.06, 4.33, 15.33], [2.06, 2.96, 17.39], [0.0, 1.6, 17.39], [0.0, 0.0, 19.46], [2.06, 4.33, 19.46], [2.06, 2.96, 21.52], [0.0, 1.6, 21.52], [0.0, 0.0, 23.59], [2.06, 4.33, 23.59], [-6.16, 8.89, 25.62], [0.03, 1.6, 25.67], [-0.02, 0.14, 27.85], [2.13, 4.39, 27.62], [2.07, 3.52, 29.91], [0.29, 1.8, 29.91], [-0.01, 5.51, 7.51], [-2.07, 4.1, 6.88], [-2.06, 2.98, 9.08], [0.0, 7.53, 9.12], [0.0, 5.92, 11.22], [-2.06, 4.31, 11.19], [-2.06, 2.96, 13.26], [0.0, 7.53, 13.26], [-0.0, 5.93, 15.33], [-2.06, 4.33, 15.33], [-2.06, 2.96, 17.39], [0.0, 7.53, 17.39], [-0.0, 5.93, 19.46], [-2.06, 4.33, 19.46], [-2.06, 2.96, 21.52], [0.0, 7.53, 21.52], [-0.0, 5.93, 23.59], [-2.06, 4.33, 23.59], [-2.08, 2.91, 25.59], [-0.03, 7.5, 25.67], [-0.07, 5.78, 27.64], [-2.13, 4.22, 27.65], [-2.37, 3.08, 29.82], [0.15, 7.1, 29.86], [0.11, 4.29, 43.52], [-0.23, 6.76, 43.49], [-1.27, 5.28, 41.47], [1.14, 5.77, 40.91], [-2.64, 6.27, 39.34], [-0.24, 6.76, 38.69], [-1.27, 5.28, 36.73], [1.14, 5.78, 36.68], [0.11, 4.29, 34.74], [-0.24, 6.75, 34.02], [-1.25, 5.25, 32.39], [-1.64, 7.7, 31.9], [2.17, 7.26, 43.52], [-2.29, 3.8, 43.49], [0.8, 8.24, 41.47], [-0.92, 2.81, 40.91], [-0.58, 9.23, 39.34], [-2.3, 3.8, 38.69], [0.8, 8.25, 36.73], [-0.92, 2.81, 36.68], [2.17, 7.26, 34.73], [-2.3, 3.83, 34.06], [0.79, 8.28, 32.52], [-3.65, 4.84, 31.93], [-2.64, 6.27, 43.52], [-2.98, 8.74, 43.49], [-4.02, 7.25, 41.47], [-1.61, 7.75, 40.91], [-5.4, 8.25, 39.34], [-2.99, 8.74, 38.69], [-4.02, 7.26, 36.74], [-1.61, 7.75, 36.68], [-2.65, 6.29, 34.75], [-2.96, 8.81, 34.05], [-4.01, 7.25, 32.72], [-4.4, 9.6, 31.91], [-0.58, 9.23, 43.52], [-5.05, 5.77, 43.49], [-1.96, 10.22, 41.47], [-3.68, 4.79, 40.91], [-3.33, 11.21, 39.34], [-5.05, 5.78, 38.69], [-1.96, 10.22, 36.73], [-3.68, 4.79, 36.68], [-0.58, 9.22, 34.73], [-5.1, 5.71, 34.04], [-1.97, 10.23, 32.19], [-6.38, 6.83, 31.88], [-5.39, 8.24, 43.52], [2.52, 4.78, 43.49], [1.49, 3.3, 41.47], [-4.37, 9.73, 40.91], [0.11, 4.29, 39.34], [2.52, 4.79, 38.69], [1.48, 3.3, 36.73], [-4.36, 9.73, 36.69], [-5.4, 8.24, 34.75], [2.52, 4.79, 34.05], [1.47, 3.33, 32.53], [1.13, 5.81, 31.92], [-3.33, 11.21, 43.52], [0.46, 1.82, 43.49], [3.55, 6.27, 41.47], [-6.43, 6.76, 40.91], [2.17, 7.26, 39.34], [0.45, 1.82, 38.69], [3.55, 6.27, 36.73], [-6.43, 6.76, 36.68], [-3.34, 11.21, 34.74], [0.45, 1.78, 34.01], [3.58, 6.2, 32.39], [-0.91, 2.78, 32.01]], "relaxed_positions_A": [[-4.13, 5.51, 7.51], [-2.07, 10.03, 6.88], [-2.06, 8.91, 9.08], [-4.13, 7.53, 9.12], [-4.13, 5.92, 11.22], [-2.06, 10.24, 11.19], [-2.06, 8.89, 13.26], [-4.13, 7.53, 13.26], [-4.13, 5.93, 15.33], [-2.06, 10.26, 15.33], [-2.06, 8.89, 17.39], [-4.13, 7.53, 17.39], [-4.13, 5.93, 19.46], [-2.06, 10.26, 19.46], [-2.06, 8.89, 21.52], [-4.13, 7.53, 21.52], [-4.13, 5.93, 23.59], [-2.06, 10.26, 23.59], [-2.01, 8.95, 25.69], [-4.07, 7.58, 25.66], [-4.08, 6.01, 27.74], [-2.02, 10.3, 27.82], [-1.05, 9.48, 29.95], [-3.97, 7.12, 30.29], [-4.13, 11.44, 7.51], [2.06, 4.1, 6.88], [2.07, 2.98, 9.08], [0.0, 1.6, 9.12], [-4.13, 11.85, 11.22], [2.06, 4.31, 11.19], [2.06, 2.96, 13.26], [0.0, 1.6, 13.26], [0.0, 0.0, 15.33], [2.06, 4.33, 15.33], [2.06, 2.96, 17.39], [0.0, 1.6, 17.39], [0.0, 0.0, 19.46], [2.06, 4.33, 19.46], [2.06, 2.96, 21.52], [0.0, 1.6, 21.52], [0.0, 0.0, 23.59], [2.06, 4.33, 23.59], [-6.15, 8.9, 25.61], [0.05, 1.6, 25.67], [0.06, 0.13, 27.85], [2.17, 4.42, 27.58], [1.93, 3.57, 29.87], [0.24, 1.8, 29.88], [-0.01, 5.51, 7.51], [-2.07, 4.1, 6.88], [-2.06, 2.98, 9.08], [0.0, 7.53, 9.12], [0.0, 5.92, 11.22], [-2.06, 4.31, 11.19], [-2.06, 2.96, 13.26], [0.0, 7.53, 13.26], [0.0, 5.93, 15.33], [-2.06, 4.33, 15.33], [-2.06, 2.96, 17.39], [0.0, 7.53, 17.39], [0.0, 5.93, 19.46], [-2.06, 4.33, 19.46], [-2.06, 2.96, 21.52], [0.0, 7.53, 21.52], [0.0, 5.93, 23.59], [-2.06, 4.33, 23.59], [-2.06, 2.92, 25.6], [-0.01, 7.52, 25.65], [-0.06, 5.77, 27.59], [-2.13, 4.23, 27.64], [-2.53, 3.1, 29.82], [-0.05, 7.03, 29.85], [0.06, 4.24, 43.53], [-0.28, 6.71, 43.5], [-1.32, 5.22, 41.48], [1.09, 5.72, 40.92], [-2.7, 6.21, 39.34], [-0.29, 6.71, 38.69], [-1.32, 5.23, 36.73], [1.09, 5.72, 36.66], [0.06, 4.24, 34.7], [-0.29, 6.7, 34.0], [-1.3, 5.19, 32.43], [-1.71, 7.65, 31.9], [2.12, 7.2, 43.53], [-2.35, 3.74, 43.5], [0.74, 8.19, 41.48], [-0.98, 2.75, 40.92], [-0.63, 9.18, 39.34], [-2.35, 3.74, 38.69], [0.75, 8.19, 36.73], [-0.98, 2.75, 36.66], [2.11, 7.2, 34.7], [-2.35, 3.76, 34.04], [0.75, 8.22, 32.5], [-3.72, 4.78, 31.89], [-2.7, 6.21, 43.53], [-3.03, 8.68, 43.5], [-4.07, 7.2, 41.48], [-1.67, 7.69, 40.92], [-5.45, 8.19, 39.34], [-3.04, 8.68, 38.69], [-4.08, 7.2, 36.75], [-1.67, 7.7, 36.67], [-2.7, 6.22, 34.7], [-3.02, 8.74, 34.05], [-4.08, 7.19, 32.7], [-4.42, 9.57, 31.87], [-0.63, 9.18, 43.53], [-5.1, 5.72, 43.5], [-2.01, 10.16, 41.48], [-3.73, 4.73, 40.92], [-3.39, 11.15, 39.34], [-5.11, 5.72, 38.69], [-2.01, 10.17, 36.74], [-3.73, 4.73, 36.68], [-0.63, 9.18, 34.7], [-5.15, 5.68, 34.06], [-2.03, 10.18, 32.34], [-6.44, 6.76, 31.87], [-5.45, 8.19, 43.53], [2.47, 4.73, 43.5], [1.43, 3.25, 41.48], [-4.42, 9.67, 40.92], [0.05, 4.24, 39.34], [2.46, 4.73, 38.69], [1.43, 3.25, 36.73], [-4.42, 9.67, 36.67], [-5.45, 8.19, 34.73], [2.47, 4.74, 34.01], [1.42, 3.28, 32.49], [1.09, 5.77, 31.87], [-3.38, 11.15, 43.53], [0.41, 1.76, 43.5], [3.5, 6.21, 41.48], [-6.48, 6.71, 40.92], [2.12, 7.2, 39.34], [0.4, 1.77, 38.69], [3.5, 6.21, 36.73], [-6.48, 6.71, 36.67], [-3.4, 11.15, 34.71], [0.4, 1.74, 34.0], [3.54, 6.15, 32.38], [-0.97, 2.73, 31.97]], "largest_force_eV_per_A": 0.018}, "notes_on_the_results": {"warnings": ["The Fermi level has reached r²SCAN's own conduction band, whose carriers hold it back, so the barriers are less sure. The edges are read just behind the relaxed atoms.", "The crystals have begun to react or mix, and the values include that. These atoms have lost at least half of their shortest bonds to their own crystal, and are bonded to the other: 1 As of InGaAs₂ (from Ga to Si)."]}, "run_times": ["structure search with the learned potential PET-MAD and D3 (144 atoms): 232 s on 16 vCPUs (Intel Xeon).", "r²SCAN+rVV10 potentials and edges of a bulk crystal in our DFT code (4 atoms): 6 s on 16 vCPUs (AMD EPYC).", "HSE06 band edges of a bulk crystal in our DFT code (4 atoms): 7 s on 16 vCPUs (AMD EPYC).", "r²SCAN+rVV10 relaxation of a slab in our DFT code, 7 runs (72 to 144 atoms): 67 to 637 s each on 16 vCPUs (Intel Xeon).", "r²SCAN+rVV10 single point of a slab in our DFT code, 3 runs (144 atoms): 244 to 465 s each on 60 vCPUs (Intel Xeon).", "r²SCAN+rVV10 single point of a slab in our DFT code, 4 runs (72 atoms): 110 to 455 s each on 16 vCPUs (Intel Xeon)."]}